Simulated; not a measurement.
{"material": "amorphous Ge₂₁Sb₁₉Si₁₂Te₃₈.₄Se₉.₆", "family": "chalcogenide glasses", "design": {"Ge": 21, "As": 0, "Sb": 19, "Si": 12, "Ga": 0, "chalcogens": {"Te": 80, "Se": 20}}, "nominal_atomic_percent": {"Ge": 21, "Sb": 19, "Si": 12, "Te": 38.4, "Se": 9.6}, "method": "One small cell of this glass, which a learned potential quenched from the melt. r²SCAN-D3 in the DFT code relaxed the atoms without spin, in a cell whose volume the potential had set, and HSE06 was run on the result. A gap lies between a cell's highest filled and lowest empty levels at Γ. The gap without tail states leaves about four orbitals per hundred atoms out of each band. The formation energy is from the elements' crystals, with no correction. The quench is many orders of magnitude faster than any real melt's, and the glass has no hydrogen or pores, so a deposited film may be denser or lighter. This composition may crystallise or unmix when it is really melted. In tests r²SCAN-D3 lowered the potential's resting cells by 20 to 75 meV/atom, so the potential's structures are approximate.", "check_against_measurements": "None of these values has been checked against measurements.", "atoms_in_the_cell": {"Ge": 17, "Sb": 16, "Se": 8, "Si": 10, "Te": 31}, "shows_crystalline_order": false, "formation_energy_ev_per_atom": 0.007, "r2scan_gap_ev": 0.643, "r2scan_gap_without_tail_states_ev": 1.119, "hse06_gap_ev": 0.892, "hse06_gap_without_tail_states_ev": 1.426, "relaxation": {"converged": true, "steps": 15, "energy_change_ev": -2.09, "largest_force_left_ev_per_angstrom": 0.063}, "structure_from_the_learned_potential": {"cubic_cell_side_angstrom": 13.854, "positions_angstrom": {"Ge": [[9.261, 10.841, 12.962], [2.492, 6.28, 5.258], [5.833, 0.166, 7.571], [2.456, 7.218, 13.542], [9.537, 2.325, 1.959], [12.671, 1.007, 4.791], [1.98, 11.837, 3.469], [1.658, 3.373, 2.901], [9.519, 12.147, 10.912], [1.026, 2.055, 4.857], [5.654, 1.535, 11.01], [9.05, 7.655, 7.057], [8.959, 3.785, 5.427], [7.292, 10.947, 0.614], [13.709, 0.616, 0.805], [2.641, 4.653, 7.069], [5.519, 3.456, 0.772]], "Sb": [[13.072, 6.542, 11.928], [0.503, 3.151, 7.252], [11.427, 3.405, 4.358], [8.724, 11.366, 4.294], [13.014, 12.649, 12.728], [1.816, 12.752, 7.157], [10.224, 7.53, 3.563], [12.957, 12.98, 2.956], [4.891, 7.078, 12.383], [8.464, 5.121, 12.696], [13.44, 4.75, 1.926], [1.123, 10.142, 5.979], [2.348, 1.628, 1.003], [12.259, 13.34, 6.975], [3.855, 4.777, 3.516], [6.269, 12.948, 3.958]], "Se": [[4.117, 0.024, 12.253], [10.411, 10.822, 9.109], [8.814, 3.143, 7.738], [2.783, 8.061, 1.896], [3.135, 5.577, 9.208], [7.97, 6.543, 8.983], [4.008, 1.503, 8.971], [5.345, 9.863, 13.432]], "Si": [[2.0, 3.328, 12.895], [8.655, 11.719, 7.971], [11.329, 7.567, 13.663], [9.619, 4.991, 8.815], [3.068, 7.766, 8.56], [2.674, 0.467, 10.57], [3.862, 9.988, 1.312], [12.821, 4.893, 5.992], [0.936, 5.341, 13.566], [11.221, 11.394, 0.353]], "Te": [[0.895, 8.796, 12.161], [7.377, 9.985, 6.626], [12.247, 2.733, 0.27], [11.577, 6.289, 7.756], [10.212, 13.157, 1.991], [10.167, 5.755, 1.231], [2.988, 0.323, 4.38], [11.035, 0.31, 11.47], [9.365, 13.631, 6.452], [0.725, 8.719, 8.449], [7.987, 6.206, 4.955], [12.25, 10.861, 5.582], [7.153, 12.699, 9.795], [2.13, 11.701, 0.764], [6.331, 13.312, 1.225], [10.643, 4.18, 10.977], [12.227, 9.329, 1.465], [4.379, 3.933, 12.109], [6.303, 6.068, 0.98], [4.533, 9.03, 10.107], [7.949, 9.158, 2.549], [4.441, 11.732, 7.272], [7.474, 2.326, 3.826], [0.001, 6.837, 4.624], [1.499, 12.187, 9.952], [0.82, 2.166, 10.972], [9.415, 8.364, 12.198], [4.073, 8.097, 6.248], [4.594, 10.575, 3.673], [7.908, 2.424, 13.525], [4.641, 3.443, 5.886]]}}, "structure_relaxed_by_dft": {"cubic_cell_side_angstrom": 13.854, "positions_angstrom": {"Ge": [[9.211, 10.647, 12.915], [2.514, 6.164, 5.417], [6.373, 0.504, 7.603], [2.538, 7.247, 13.444], [9.502, 2.288, 2.124], [12.374, 1.189, 4.85], [0.96, 11.593, 3.041], [1.669, 3.366, 2.848], [9.29, 12.17, 10.979], [0.846, 1.954, 4.654], [5.693, 1.693, 10.957], [9.412, 7.741, 6.74], [8.97, 3.687, 5.498], [7.288, 10.656, 0.646], [13.678, 0.856, 0.584], [2.635, 4.504, 7.19], [5.497, 3.477, 0.908]], "Sb": [[13.19, 6.503, 11.873], [0.61, 2.856, 7.136], [11.354, 3.77, 4.266], [8.653, 11.178, 4.335], [12.904, 12.799, 12.573], [1.644, 13.018, 7.238], [10.299, 6.885, 3.874], [12.8, 13.476, 2.772], [5.075, 7.289, 12.46], [8.161, 5.463, 13.009], [13.62, 4.938, 1.891], [1.188, 10.335, 6.103], [2.431, 1.613, 0.992], [12.488, 13.407, 7.052], [3.866, 4.725, 3.646], [6.14, 12.727, 3.966]], "Se": [[4.287, 0.113, 12.251], [10.37, 10.903, 9.209], [9.028, 3.103, 7.825], [2.699, 8.058, 1.849], [2.739, 5.586, 9.322], [8.352, 6.786, 8.746], [4.097, 1.51, 9.02], [5.15, 9.906, 13.363]], "Si": [[2.132, 3.341, 12.901], [8.6, 11.591, 7.961], [11.477, 7.568, 13.61], [9.787, 5.022, 8.846], [2.959, 7.779, 8.637], [2.779, 0.424, 10.58], [3.648, 10.071, 1.335], [12.929, 4.757, 6.12], [1.058, 5.356, 13.517], [11.165, 11.419, 0.235]], "Te": [[1.039, 8.75, 11.956], [7.453, 9.738, 6.592], [12.256, 2.994, 0.25], [11.98, 6.036, 8.064], [10.116, 13.054, 1.988], [10.229, 5.746, 1.137], [2.336, 13.669, 4.231], [10.717, 0.425, 11.518], [9.026, 13.517, 6.461], [0.696, 8.925, 8.484], [7.858, 6.045, 4.92], [12.28, 10.94, 5.7], [6.926, 12.419, 9.709], [2.057, 11.797, 0.502], [6.756, 13.139, 1.057], [10.329, 4.249, 11.129], [12.237, 9.402, 1.366], [4.514, 4.01, 12.187], [6.182, 6.058, 1.314], [4.561, 8.996, 10.078], [8.088, 9.008, 2.48], [4.999, 12.271, 6.847], [7.462, 2.205, 3.922], [0.062, 6.822, 4.904], [1.667, 12.128, 10.011], [0.945, 2.178, 11.017], [9.708, 8.295, 11.927], [4.073, 7.949, 6.386], [4.48, 10.464, 3.669], [7.929, 2.652, 13.719], [4.672, 3.332, 5.972]]}}, "run_times": ["a learned potential's quench at 0.5 K/ps in LAMMPS, 4 melts to a run, 4 runs (399 to 401 atoms): 6,908 to 7,629 s each on 4 vCPUs (AMD EPYC).", "a learned potential's quench of 6 small cells in LAMMPS (82 atoms): 263 s on 4 vCPUs (AMD EPYC).", "r²SCAN-D3 relaxation, 6 runs (78 to 83 atoms): 110 to 434 s each on 16 vCPUs (AMD EPYC, Intel Xeon).", "r²SCAN-D3 single point, 6 runs (78 to 83 atoms): 10 to 33 s each on 16 vCPUs (AMD EPYC, Intel Xeon).", "HSE06 single point, 6 runs (78 to 83 atoms): 27 to 58 s each on 16 vCPUs (AMD EPYC, Intel Xeon)."]}